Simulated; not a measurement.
{"material": "P-3m1 HfSe₂(0001) on Fm-3m PbSe(111)", "family": "junctions of semiconductors and insulators", "design": {"substrate": "PbSe", "film": "HfSe2", "fit": 1}, "method": "One abrupt interface between two stoichiometric slabs in vacuum, at 0 K, with the film strained to the substrate. Indices are on the axes of each space group's standard setting. Each crystal was relaxed beforehand in r²SCAN+rVV10 in VASP. The learned potential PET-MAD ranked its faces and endings, and with D3 chose the arrangement, and but for magnetic metals and some other magnets set the film's thinning and inner displacements and each slab's far face, which DFT holds as they are. r²SCAN+rVV10 in our DFT code (PAW, 480 eV, dipole correction) relaxed up to 6 Å on each side of the interface, and the same atoms of each slab alone, for up to three pairs of endings. The values are those of the pair with the highest work of separation less the cost of its two cuts, which is the potential's less what the bare slabs gain in DFT. Band edges are those of the unstrained bulk crystals in HSE06, plus any spin–orbit shift, lined up by the atoms' potentials in each slab's middle, and followed to the interface along any field there. The spin–orbit shifts of PbSe are HSE06's own, on that build. They're how far the whole zone's edges move, against the mean potential, when the coupling is turned on. The spin–orbit shifts of HfSe₂ are from r²SCAN in VASP.", "check_against_measurements": {"summary": "The valence offsets were compared with published measurements on 103 pairs, whatever face was measured, and the conduction offsets on 40, many of them derived from measured gaps. They were 0.91 and 0.93 eV off (root mean square). Half of the valence offsets were within 0.38 eV, but 19 missed by over 1 eV, and the worst by 3.9 eV. Sorted afterwards, those with a face that is said to be made neutral by a partly filled plane, or with a warning of a field, did no better than predicting no change, and those with a gap of over 6 eV were about 1.2 eV off. The work and the dipole are unchecked. About a fifth of the library was added after this comparison: most of its magnets, ordered alloys and semimetals, every crystal of over 24 atoms, and those with Pr, Nd or a noble gas.", "properties": {"valence offset": {"bar": "missed, with a mean error in a change of 0.92 eV, against a bar of 0.35 and 1.76 for predicting no change", "least_change_taken_as_resolved": "0.95 eV"}, "conduction offset": {"bar": "missed, with a mean error in a change of 0.70 eV, against a bar of 0.35 and 1.42 for predicting no change", "least_change_taken_as_resolved": "0.95 eV"}}}, "known_limit": "Our DFT code often warns that a k-mesh, which is shifted off Γ, lacks the crystal's symmetry. For 107 bulk crystals with that warning, the HSE06 gaps were within 0.1 eV of VASP's. Its effect on the slabs is untested.", "warnings": ["Nothing tests how far the two crystals would react in time, or whether this interface could be grown. Other faces, endings or oxygen contents can give very different values."], "caution": "Some of these results are doubtful; see the notes after them.", "substrate": {"formula": "PbSe", "space_group": "Fm-3m", "lattice_lengths_A": [6.145, 6.145, 6.145], "face": "(111)", "cells_in_the_ending": 2, "outer_planes_before_relaxing": "Pb, Se₂ at 1.8 Å", "on_the_relaxed_bare_face": "each element's outermost atom lies at a depth of 0.0 Å for Pb and 1.3 Å for Se", "hse06_gap_eV": 0.15, "r2scan_rvv10_gap_without_spin_orbit_coupling_eV": 0.57, "spin_orbit_coupling_included": true, "bare_ionisation_energy_eV": 4.07, "bare_electron_affinity_eV": 3.92}, "film": {"formula": "HfSe2", "space_group": "P-3m1", "lattice_lengths_A": [3.755, 3.755, 6.19], "face": "(0001)", "cells_in_the_ending": 1, "outer_planes_before_relaxing": "Se, Hf at 1.6 Å", "on_the_relaxed_bare_face": "each element's outermost atom lies at a depth of 0.0 Å for Se and 1.6 Å for Hf", "note": "The lattice lengths are the unstrained crystal's, and the bare levels the strained film's.", "hse06_gap_eV": 1.0, "r2scan_rvv10_gap_without_spin_orbit_coupling_eV": 0.78, "spin_orbit_coupling_included": true, "bare_ionisation_energy_eV": 5.88, "bare_electron_affinity_eV": 4.88}, "fit": "8 cells of HfSe₂(0001) on 6 of PbSe(111), with [11-20] along [11-2], in 98.1 Å² and 180 atoms; the film is strained by +0.2% and +0.2% in the plane and +0.1% along its normal", "values": {"valence_offset_eV": -1.02, "conduction_offset_eV": -0.18, "work_of_separation_J_per_m2": 0.23, "shortest_distance_across_A": 3.18, "interface_dipole_eV": 0.79, "alignment": "a broken gap (type III), with the lower conduction edge in HfSe₂ and the higher valence edge in PbSe"}, "standard_errors": {"valence_offset_eV": 0.2, "conduction_offset_eV": 0.2, "interface_dipole_eV": 0.2}, "definitions": {"valence_offset_eV": "The film's valence edge less the substrate's.", "conduction_offset_eV": "The film's conduction edge less the substrate's.", "work_of_separation_J_per_m2": "The energy to part the interface into two relaxed slabs, with the film still strained.", "shortest_distance_across_A": "The shortest distance between an atom of the substrate and one of the film.", "interface_dipole_eV": "How far joining raises the film's levels against the substrate's, from where a common vacuum level puts them.", "standard_errors": "Rough allowances for tied endings, a field in a slab, charge in r²SCAN's bands or a semimetal's gap on the k-mesh. They aren't statistical, and leave out the method's own error."}, "search": ["the learned potential PET-MAD, with D3's dispersion, relaxed 32 placings, and has a work of separation of 0.37 J/m² for this one", "PbSe(111) is made neutral by a partly filled outer plane, and ends, before relaxing and in 2 cells of its face, in Pb, Se₂ at 1.8 Å", "HfSe₂ ends, before relaxing and in one cell of its face, in Se, Hf at 1.6 Å"], "other_endings": [], "bonding": "shortest distance across 3.18 Å (Se–Pb, the film's atom first); contacts within 1.17 times their covalent radii and 0.7 Å of both atoms' shortest: none", "structure": {"cell_A": [[-6.518, -3.763, 0.0], [6.518, -11.289, 0.0], [0.0, 0.0, 64.0]], "symbols": "Pb Se Se Pb Pb Se Se Pb Pb Se Se Pb Pb Se Se Pb Pb Se Se Pb Pb Se Se Pb Pb Se Se Pb Pb Se Se Pb Pb Se Se Pb Pb Se Se Pb Pb Se Se Pb Pb Se Se Pb Pb Se Se Pb Pb Se Se Pb Pb Se Se Pb Pb Se Se Pb Pb Se Se Pb Pb Se Se Pb Pb Se Se Pb Pb Se Se Pb Pb Se Se Pb Se Hf Se Se Hf Se Se Hf Se Se Hf Se Se Hf Se Se Hf Se Se Hf Se Se Hf Se Se Hf Se Se Hf Se Se Hf Se Se Hf Se Se Hf Se Se Hf Se Se Hf Se Se Hf Se Se Hf Se Se Hf Se Se Hf Se Se Hf Se Se Hf Se Se Hf Se Se Hf Se Se Hf Se Se Hf Se Se Hf Se Se Hf Se Se Hf Se Se Hf Se Se Hf Se Se Hf Se Se Hf Se", "substrate_atoms": 84, "positions_from_the_learned_potential_A": [[2.07, -8.84, 7.64], [0.06, -9.99, 9.13], [2.08, -6.32, 9.01], [4.33, -7.54, 10.95], [-0.06, -7.55, 10.81], [2.23, -8.75, 12.7], [-2.22, -8.81, 12.64], [-0.0, -10.03, 14.45], [2.17, -6.27, 14.45], [4.35, -7.53, 16.22], [-0.0, -7.53, 16.22], [2.17, -8.78, 17.99], [-2.17, -8.78, 17.99], [-0.0, -10.03, 19.77], [2.17, -6.27, 19.77], [4.35, -7.53, 21.54], [-0.0, -7.53, 21.54], [2.17, -8.78, 23.32], [-2.17, -8.78, 23.32], [-0.0, -10.03, 25.09], [2.17, -6.27, 25.09], [-2.15, -11.26, 26.81], [-0.03, -7.54, 26.76], [2.22, -8.76, 28.7], [-2.17, -8.79, 28.64], [0.08, -9.99, 30.49], [2.18, -6.27, 30.3], [0.21, -7.46, 31.89], [-0.1, -5.08, 7.64], [-2.11, -6.23, 9.13], [-0.09, -2.56, 9.01], [2.16, -3.78, 10.95], [-2.23, -3.79, 10.81], [0.05, -4.98, 12.7], [-4.4, -5.05, 12.64], [-2.17, -6.27, 14.45], [-0.0, -2.51, 14.45], [2.17, -3.76, 16.22], [-2.17, -3.76, 16.22], [-0.0, -5.02, 17.99], [-4.35, -5.02, 17.99], [-2.17, -6.27, 19.77], [-0.0, -2.51, 19.77], [2.17, -3.76, 21.54], [-2.17, -3.76, 21.54], [-0.0, -5.02, 23.32], [-4.35, -5.02, 23.32], [-2.17, -6.27, 25.09], [-0.0, -2.51, 25.09], [-4.3, -7.5, 26.85], [-2.23, -3.8, 26.79], [0.05, -5.0, 28.71], [-4.38, -5.05, 28.61], [-2.05, -6.32, 30.46], [-0.07, -2.55, 30.39], [-2.2, -3.75, 31.74], [-2.28, -1.32, 7.64], [2.24, -13.75, 9.13], [4.26, -10.09, 9.01], [-0.01, -0.01, 10.95], [2.11, -11.32, 10.81], [4.4, -12.51, 12.7], [-0.05, -12.57, 12.64], [2.17, -13.8, 14.45], [4.35, -10.03, 14.45], [-0.0, -0.0, 16.22], [2.17, -11.29, 16.22], [-2.17, -1.25, 17.99], [-0.0, -12.54, 17.99], [2.17, -13.8, 19.77], [4.35, -10.03, 19.77], [-0.0, -0.0, 21.54], [2.17, -11.29, 21.54], [-2.17, -1.25, 23.32], [-0.0, -12.54, 23.32], [-4.35, -2.51, 25.09], [4.35, -10.03, 25.09], [-6.46, -3.74, 26.86], [2.13, -11.32, 26.77], [4.39, -12.5, 28.71], [-0.03, -12.54, 28.64], [2.15, -13.72, 30.34], [4.31, -10.04, 30.35], [2.28, -11.24, 31.88], [-2.65, -1.88, 56.36], [-0.48, -1.89, 54.81], [4.96, -11.29, 53.26], [-2.64, -1.88, 50.15], [-0.46, -1.88, 48.6], [4.96, -11.29, 47.05], [-2.64, -1.88, 43.96], [-0.46, -1.88, 42.4], [4.96, -11.29, 40.85], [-2.64, -1.86, 37.77], [-0.45, -1.84, 36.25], [4.95, -11.3, 34.63], [3.87, -9.4, 56.36], [-0.48, -13.18, 54.81], [-1.56, -11.29, 53.26], [3.88, -9.41, 50.15], [-0.46, -13.17, 48.6], [-1.55, -11.29, 47.05], [3.88, -9.41, 43.96], [-0.46, -13.17, 42.4], [-1.55, -11.29, 40.85], [3.88, -9.39, 37.73], [-0.49, -13.15, 36.17], [-1.56, -11.27, 34.62], [-5.9, -3.76, 56.36], [-3.73, -3.77, 54.81], [1.7, -13.17, 53.26], [-5.9, -3.76, 50.15], [-3.72, -3.76, 48.6], [1.7, -13.17, 47.05], [-5.9, -3.76, 43.96], [-3.72, -3.76, 42.4], [1.7, -13.17, 40.85], [-5.92, -3.72, 37.77], [-3.74, -3.78, 36.26], [1.72, -13.19, 34.65], [0.61, -11.29, 56.36], [2.78, -11.29, 54.81], [1.7, -9.41, 53.26], [0.62, -11.29, 50.15], [2.79, -11.29, 48.6], [1.7, -9.41, 47.05], [0.62, -11.29, 43.96], [2.79, -11.29, 42.4], [1.7, -9.41, 40.85], [0.61, -11.29, 37.74], [2.8, -11.3, 36.23], [1.69, -9.39, 34.63], [0.61, -7.52, 56.36], [2.78, -7.53, 54.81], [1.7, -5.64, 53.26], [0.62, -7.53, 50.15], [2.79, -7.53, 48.6], [1.7, -5.65, 47.05], [0.62, -7.53, 43.96], [2.79, -7.53, 42.4], [1.7, -5.65, 40.85], [0.64, -7.56, 37.77], [2.81, -7.51, 36.2], [1.67, -5.63, 34.65], [0.61, -3.76, 56.36], [-3.73, -7.53, 54.81], [-4.82, -5.64, 53.26], [0.62, -3.76, 50.15], [-3.72, -7.53, 48.6], [-4.81, -5.65, 47.05], [0.62, -3.76, 43.96], [-3.72, -7.53, 42.4], [-4.81, -5.65, 40.85], [0.62, -3.74, 37.78], [-3.76, -7.51, 36.22], [-4.81, -5.62, 34.66], [-2.65, -9.4, 56.36], [-0.48, -9.41, 54.81], [-1.56, -7.52, 53.26], [-2.64, -9.41, 50.15], [-0.46, -9.41, 48.6], [-1.55, -7.53, 47.05], [-2.64, -9.41, 43.96], [-0.46, -9.41, 42.4], [-1.55, -7.53, 40.85], [-2.65, -9.4, 37.75], [-0.49, -9.42, 36.22], [-1.57, -7.51, 34.69], [-2.65, -5.64, 56.36], [-0.48, -5.65, 54.81], [-1.56, -3.76, 53.26], [-2.64, -5.64, 50.15], [-0.46, -5.64, 48.6], [-1.55, -3.76, 47.05], [-2.64, -5.64, 43.96], [-0.46, -5.64, 42.4], [-1.55, -3.76, 40.85], [-2.65, -5.65, 37.78], [-0.45, -5.67, 36.29], [-1.53, -3.77, 34.75]], "relaxed_positions_A": [[2.07, -8.84, 7.64], [0.06, -9.99, 9.13], [2.08, -6.32, 9.01], [4.33, -7.54, 10.95], [-0.06, -7.55, 10.81], [2.23, -8.75, 12.7], [-2.22, -8.81, 12.64], [0.0, -10.03, 14.45], [2.17, -6.27, 14.45], [4.35, -7.53, 16.22], [0.0, -7.53, 16.22], [2.17, -8.78, 17.99], [-2.17, -8.78, 17.99], [0.0, -10.03, 19.77], [2.17, -6.27, 19.77], [4.35, -7.53, 21.54], [0.0, -7.53, 21.54], [2.17, -8.78, 23.32], [-2.17, -8.78, 23.32], [0.0, -10.03, 25.09], [2.17, -6.27, 25.09], [-2.16, -11.27, 26.84], [-0.03, -7.55, 26.8], [2.24, -8.74, 28.69], [-2.16, -8.78, 28.56], [0.04, -10.01, 30.47], [2.2, -6.27, 30.33], [0.18, -7.47, 31.8], [-0.1, -5.08, 7.64], [-2.11, -6.23, 9.13], [-0.09, -2.56, 9.01], [2.16, -3.78, 10.95], [-2.23, -3.79, 10.81], [0.05, -4.98, 12.7], [-4.4, -5.05, 12.64], [-2.17, -6.27, 14.45], [0.0, -2.51, 14.45], [2.17, -3.76, 16.22], [-2.17, -3.76, 16.22], [0.0, -5.02, 17.99], [-4.35, -5.02, 17.99], [-2.17, -6.27, 19.77], [0.0, -2.51, 19.77], [2.17, -3.76, 21.54], [-2.17, -3.76, 21.54], [0.0, -5.02, 23.32], [-4.35, -5.02, 23.32], [-2.17, -6.27, 25.09], [0.0, -2.51, 25.09], [-4.32, -7.51, 26.87], [-2.22, -3.79, 26.82], [0.07, -4.99, 28.7], [-4.36, -5.03, 28.55], [-2.11, -6.33, 30.45], [-0.05, -2.53, 30.38], [-2.18, -3.74, 31.67], [-2.28, -1.32, 7.64], [2.24, -13.75, 9.13], [4.26, -10.09, 9.01], [-0.01, -0.01, 10.95], [2.11, -11.32, 10.81], [4.4, -12.51, 12.7], [-0.05, -12.57, 12.64], [2.17, -13.8, 14.45], [4.35, -10.03, 14.45], [0.0, 0.0, 16.22], [2.17, -11.29, 16.22], [-2.17, -1.25, 17.99], [0.0, -12.54, 17.99], [2.17, -13.8, 19.77], [4.35, -10.03, 19.77], [0.0, 0.0, 21.54], [2.17, -11.29, 21.54], [-2.17, -1.25, 23.32], [0.0, -12.54, 23.32], [-4.35, -2.51, 25.09], [4.35, -10.03, 25.09], [-6.48, -3.75, 26.87], [2.14, -11.31, 26.8], [4.4, -12.5, 28.69], [-0.01, -12.53, 28.55], [2.12, -13.76, 30.35], [4.33, -10.04, 30.35], [2.27, -11.25, 31.78], [-2.65, -1.87, 56.41], [-0.48, -1.88, 54.86], [4.95, -11.28, 53.3], [-2.64, -1.88, 50.19], [-0.47, -1.88, 48.64], [4.96, -11.29, 47.09], [-2.64, -1.88, 44.0], [-0.47, -1.88, 42.45], [4.96, -11.29, 40.89], [-2.65, -1.86, 37.81], [-0.46, -1.86, 36.27], [4.95, -11.3, 34.66], [3.87, -9.4, 56.41], [-0.48, -13.17, 54.86], [-1.57, -11.28, 53.3], [3.87, -9.4, 50.19], [-0.47, -13.17, 48.64], [-1.56, -11.29, 47.09], [3.87, -9.4, 44.0], [-0.47, -13.17, 42.45], [-1.56, -11.29, 40.89], [3.88, -9.4, 37.77], [-0.49, -13.16, 36.19], [-1.56, -11.27, 34.64], [-5.91, -3.76, 56.41], [-3.74, -3.76, 54.86], [1.69, -13.16, 53.3], [-5.9, -3.76, 50.19], [-3.73, -3.76, 48.64], [1.7, -13.17, 47.09], [-5.9, -3.76, 44.0], [-3.73, -3.76, 42.45], [1.7, -13.17, 40.89], [-5.92, -3.73, 37.81], [-3.74, -3.77, 36.3], [1.72, -13.19, 34.68], [0.61, -11.28, 56.41], [2.78, -11.29, 54.86], [1.69, -9.4, 53.3], [0.62, -11.28, 50.19], [2.79, -11.28, 48.64], [1.7, -9.4, 47.09], [0.62, -11.28, 44.0], [2.79, -11.28, 42.45], [1.7, -9.4, 40.89], [0.61, -11.29, 37.77], [2.79, -11.29, 36.25], [1.69, -9.39, 34.66], [0.61, -7.52, 56.41], [2.78, -7.53, 54.86], [1.69, -5.64, 53.3], [0.62, -7.52, 50.19], [2.79, -7.52, 48.64], [1.7, -5.64, 47.09], [0.62, -7.52, 44.0], [2.79, -7.52, 42.45], [1.7, -5.64, 40.89], [0.63, -7.55, 37.8], [2.79, -7.51, 36.22], [1.67, -5.62, 34.68], [0.61, -3.76, 56.41], [-3.74, -7.53, 54.86], [-4.83, -5.64, 53.3], [0.62, -3.76, 50.19], [-3.73, -7.52, 48.64], [-4.82, -5.64, 47.09], [0.62, -3.76, 44.0], [-3.73, -7.52, 42.45], [-4.82, -5.64, 40.89], [0.62, -3.75, 37.83], [-3.75, -7.51, 36.26], [-4.82, -5.62, 34.7], [-2.65, -9.4, 56.41], [-0.48, -9.41, 54.86], [-1.57, -7.52, 53.3], [-2.64, -9.4, 50.19], [-0.47, -9.4, 48.64], [-1.56, -7.52, 47.09], [-2.64, -9.4, 44.0], [-0.47, -9.4, 42.45], [-1.56, -7.52, 40.89], [-2.65, -9.41, 37.79], [-0.49, -9.41, 36.23], [-1.58, -7.5, 34.71], [-2.65, -5.64, 56.41], [-0.48, -5.64, 54.86], [-1.57, -3.76, 53.3], [-2.64, -5.64, 50.19], [-0.47, -5.64, 48.64], [-1.56, -3.76, 47.09], [-2.64, -5.64, 44.0], [-0.47, -5.64, 42.45], [-1.56, -3.76, 40.89], [-2.66, -5.65, 37.83], [-0.46, -5.65, 36.31], [-1.55, -3.76, 34.78]], "largest_force_eV_per_A": 0.018}, "notes_on_the_results": {"warnings": ["PbSe's bare levels, and so the dipole, are those of its partly filled plane, and may be far from a real surface's. So may the line-up, where the crystals hardly bond.", "Spin–orbit coupling may close or invert PbSe's gap, so its edges may be out by a few tenths of an eV.", "In r²SCAN's narrower gaps the two crystals' bands overlap, so charge that passes between them may make the offsets too small.", "The comparison with measurements had no search of the whole zone, and took every spin–orbit shift from r²SCAN, so it doesn't test how the edges of PbSe are found here."]}, "run_times": ["structure search with the learned potential PET-MAD and D3 (180 atoms): 222 s on 16 vCPUs (AMD EPYC).", "r²SCAN+rVV10 potentials and edges of a bulk crystal in our DFT code, 2 runs (2 to 3 atoms): 3 to 4 s each on 16 vCPUs (AMD EPYC).", "HSE06 band edges of a bulk crystal in our DFT code, 2 runs (2 to 3 atoms): 6 s each on 16 vCPUs (AMD EPYC).", "r²SCAN+rVV10 relaxation of a slab in our DFT code, 3 runs (84 to 180 atoms): 95 to 1,509 s each on 16 vCPUs (AMD EPYC, Intel Xeon).", "r²SCAN+rVV10 single point of a slab in our DFT code, 3 runs (84 to 180 atoms): 84 to 922 s each on 16 vCPUs (AMD EPYC, Intel Xeon).", "HSE06 band edges of PbSe, at listed points and over the zone, in our DFT code (2 atoms): 9 s on 16 vCPUs (Intel Xeon).", "HSE06 band edges of PbSe over the zone, without and with spin–orbit coupling, each started from r²SCAN, in our DFT code (2 atoms): 41 s on 16 vCPUs (Intel Xeon).", "HSE06 band edges of HfSe₂, at listed points and over the zone, in our DFT code (3 atoms): 7 s on 16 vCPUs (AMD EPYC)."]}